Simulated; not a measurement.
{"material": "Fm-3m SnF₃(110) on P3₁21 Te(10-10)", "family": "junctions of semiconductors and insulators", "design": {"substrate": "Te", "film": "SnF3", "fit": 1}, "method": "One abrupt interface between two stoichiometric slabs in vacuum, at 0 K, with the film strained to the substrate. Indices are on the axes of each space group's standard setting. Each crystal was relaxed beforehand in r²SCAN+rVV10 in VASP. The learned potential PET-MAD ranked its faces and endings, and with D3 chose the arrangement, and but for magnetic metals and some other magnets set the film's thinning and inner displacements and each slab's far face, which DFT holds as they are. r²SCAN+rVV10 in our DFT code (PAW, 480 eV, dipole correction) relaxed up to 6 Å on each side of the interface, and the same atoms of each slab alone, for up to three pairs of endings. The values are those of the pair with the highest work of separation less the cost of its two cuts, which is the potential's less what the bare slabs gain in DFT. Band edges are those of the unstrained bulk crystals in HSE06, plus any spin–orbit shift from r²SCAN in VASP, lined up by the atoms' potentials in each slab's middle, and followed to the interface along any field there.", "check_against_measurements": {"summary": "The valence offsets were compared with published measurements on 103 pairs, whatever face was measured, and the conduction offsets on 40, many of them derived from measured gaps. They were 0.91 and 0.93 eV off (root mean square). Half of the valence offsets were within 0.38 eV, but 19 missed by over 1 eV, and the worst by 3.9 eV. Sorted afterwards, those with a face that is said to be made neutral by a partly filled plane, or with a warning of a field, did no better than predicting no change, and those with a gap of over 6 eV were about 1.2 eV off. The work and the dipole are unchecked. About a fifth of the library was added after this comparison: most of its magnets, ordered alloys and semimetals, every crystal of over 24 atoms, and those with Pr, Nd or a noble gas.", "properties": {"valence offset": {"bar": "missed, with a mean error in a change of 0.92 eV, against a bar of 0.35 and 1.76 for predicting no change", "least_change_taken_as_resolved": "0.95 eV"}, "conduction offset": {"bar": "missed, with a mean error in a change of 0.70 eV, against a bar of 0.35 and 1.42 for predicting no change", "least_change_taken_as_resolved": "0.95 eV"}}}, "known_limit": "Our DFT code often warns that a k-mesh, which is shifted off Γ, lacks the crystal's symmetry. For 107 bulk crystals with that warning, the HSE06 gaps were within 0.1 eV of VASP's. Its effect on the slabs is untested.", "warnings": ["Nothing tests how far the two crystals would react in time, or whether this interface could be grown. Other faces, endings or oxygen contents can give very different values."], "caution": "Some of these results are doubtful; see the notes after them.", "substrate": {"formula": "Te", "space_group": "P3_121", "lattice_lengths_A": [4.467, 4.467, 5.95], "face": "(10-10)", "cells_in_the_ending": 1, "outer_planes_before_relaxing": "Te, Te at 1.0 Å, Te at 2.1 Å", "hse06_gap_eV": 0.41, "r2scan_rvv10_gap_without_spin_orbit_coupling_eV": 0.34, "spin_orbit_coupling_included": true, "bare_ionisation_energy_eV": 4.7, "bare_electron_affinity_eV": 4.29}, "film": {"formula": "SnF3", "space_group": "Fm-3m", "lattice_lengths_A": [8.683, 8.683, 8.683], "face": "(110)", "cells_in_the_ending": 1, "outer_planes_before_relaxing": "F₂, Sn₂F₂ at 1.7 Å (the cut goes through a plane of F₄, and leaves it partly filled, with F₂)", "on_the_relaxed_bare_face": "each element's outermost atom lies at a depth of 0.0 Å for F and 0.7 Å for Sn", "note": "The lattice lengths are the unstrained crystal's, and the bare levels the strained film's.", "hse06_gap_eV": 3.97, "r2scan_rvv10_gap_without_spin_orbit_coupling_eV": 3.2, "spin_orbit_coupling_included": true, "bare_ionisation_energy_eV": 7.89, "bare_electron_affinity_eV": 3.91}, "fit": "1 cell of SnF₃(110) on 2 of Te(10-10), with [1-10] along [0001], in 53.2 Å² and 84 atoms; the film is strained by +2.9% and −3.1% in the plane and +0.7% along its normal", "values": {"valence_offset_eV": -2.79, "conduction_offset_eV": 0.77, "work_of_separation_J_per_m2": 0.26, "shortest_distance_across_A": 3.03, "interface_dipole_eV": 0.4, "alignment": "straddling (type I), with the lower conduction edge in Te and the higher valence edge in Te"}, "standard_errors": {}, "definitions": {"valence_offset_eV": "The film's valence edge less the substrate's.", "conduction_offset_eV": "The film's conduction edge less the substrate's.", "work_of_separation_J_per_m2": "The energy to part the interface into two relaxed slabs, with the film still strained.", "shortest_distance_across_A": "The shortest distance between an atom of the substrate and one of the film.", "interface_dipole_eV": "How far joining raises the film's levels against the substrate's, from where a common vacuum level puts them."}, "search": ["the learned potential PET-MAD, with D3's dispersion, relaxed 32 placings, and has a work of separation of 0.25 J/m² for this one", "Te ends, before relaxing and in one cell of its face, in Te, Te at 1.0 Å, Te at 2.1 Å", "SnF₃ ends, before relaxing and in one cell of its face, in F₂, Sn₂F₂ at 1.7 Å (the cut goes through a plane of F₄, and leaves it partly filled, with F₂)"], "other_endings": [], "bonding": "shortest distance across 3.03 Å (F–Te, the film's atom first); contacts within 1.17 times their covalent radii and 0.7 Å of both atoms' shortest: none", "structure": {"cell_A": [[0.0, 5.95, 0.0], [-8.933, 0.0, 0.0], [0.0, 0.0, 53.76]], "symbols": "Te Te Te Te Te Te Te Te Te Te Te Te Te Te Te Te Te Te Te Te Te Te Te Te Te Te Te Te Te Te Te Te Te Te Te Te F F Sn Sn F F F F F F Sn Sn F F F F F F Sn Sn F F F F F F Sn Sn F F F F F F Sn Sn F F F F F F Sn Sn F F F F", "substrate_atoms": 36, "positions_from_the_learned_potential_A": [[-1.72, 5.84, 6.8], [-3.4, 1.9, 7.71], [-1.65, 3.88, 8.82], [-3.89, 5.94, 10.72], [-1.18, 1.98, 11.73], [-3.87, 3.97, 12.76], [-1.64, 0.0, 14.57], [-3.42, 1.98, 15.6], [-1.64, 3.97, 16.62], [-3.87, 0.0, 18.44], [-1.18, 1.98, 19.47], [-3.87, 3.97, 20.49], [-1.64, 0.0, 22.31], [-3.42, 1.98, 23.33], [-1.65, 3.98, 24.35], [-3.93, 0.05, 26.21], [-1.26, 2.1, 27.27], [-4.0, 4.03, 28.23], [-6.18, 5.84, 6.8], [-7.86, 1.9, 7.71], [-6.12, 3.88, 8.82], [-8.36, 5.94, 10.72], [-5.65, 1.98, 11.73], [-8.34, 3.97, 12.76], [-6.11, 0.0, 14.57], [-7.88, 1.98, 15.6], [-6.11, 3.97, 16.62], [-8.34, 0.0, 18.44], [-5.65, 1.98, 19.47], [-8.34, 3.97, 20.49], [-6.11, 0.0, 22.31], [-7.88, 1.98, 23.33], [-6.12, 3.97, 24.36], [-8.41, 0.07, 26.25], [-5.69, 2.02, 27.27], [-8.48, 4.05, 28.26], [-3.01, 2.39, 46.88], [-3.06, 5.35, 46.96], [-7.54, 3.9, 46.06], [-2.78, 3.9, 45.75], [-4.54, 3.91, 44.9], [-0.75, 3.91, 46.1], [-7.69, 5.64, 44.99], [-7.72, 2.83, 44.32], [-2.11, 5.37, 44.35], [-2.1, 2.51, 44.3], [-2.42, 0.95, 43.06], [-7.07, 1.0, 43.15], [-0.45, 0.95, 42.8], [-4.3, 0.95, 43.49], [-2.69, 2.32, 41.65], [-2.62, 5.52, 41.65], [-7.08, 2.54, 41.39], [-7.17, 5.3, 41.39], [-7.12, 3.92, 39.98], [-2.65, 3.92, 39.98], [-5.14, 3.9, 39.98], [-0.18, 3.95, 39.99], [-7.16, 5.29, 38.56], [-7.08, 2.55, 38.56], [-2.61, 5.52, 38.3], [-2.7, 2.32, 38.3], [-2.66, 0.94, 36.89], [-7.12, 0.95, 36.89], [-0.67, 0.92, 36.89], [-4.64, 0.98, 36.9], [-2.69, 2.32, 35.47], [-2.62, 5.52, 35.46], [-7.08, 2.54, 35.21], [-7.17, 5.3, 35.21], [-7.5, 3.9, 33.85], [-2.77, 3.97, 33.77], [-5.7, 3.88, 33.16], [-0.52, 3.91, 34.24], [-7.93, 5.37, 32.49], [-8.0, 2.26, 32.73], [-1.96, 5.69, 32.5], [-2.07, 2.58, 31.98], [-2.26, 0.9, 30.82], [-7.11, 0.98, 31.35], [-0.1, 0.98, 30.66], [-5.48, 0.86, 32.39], [-6.7, 2.6, 30.4], [-6.63, 5.68, 29.98]], "relaxed_positions_A": [[-1.72, 5.84, 6.8], [-3.4, 1.9, 7.71], [-1.65, 3.88, 8.82], [-3.89, 5.94, 10.72], [-1.18, 1.98, 11.73], [-3.87, 3.97, 12.76], [-1.64, 0.0, 14.57], [-3.42, 1.98, 15.6], [-1.64, 3.97, 16.62], [-3.87, 0.0, 18.44], [-1.18, 1.98, 19.47], [-3.87, 3.97, 20.49], [-1.64, 0.0, 22.31], [-3.42, 1.98, 23.33], [-1.66, 3.98, 24.35], [-3.91, 0.03, 26.22], [-1.25, 2.08, 27.26], [-3.99, 4.01, 28.23], [-6.18, 5.84, 6.8], [-7.86, 1.9, 7.71], [-6.12, 3.88, 8.82], [-8.36, 5.94, 10.72], [-5.65, 1.98, 11.73], [-8.34, 3.97, 12.76], [-6.11, 0.0, 14.57], [-7.88, 1.98, 15.6], [-6.11, 3.97, 16.62], [-8.34, 0.0, 18.44], [-5.65, 1.98, 19.47], [-8.34, 3.97, 20.49], [-6.11, 0.0, 22.31], [-7.88, 1.98, 23.33], [-6.13, 3.97, 24.36], [-8.4, 0.06, 26.27], [-5.68, 1.99, 27.26], [-8.46, 4.05, 28.27], [-3.02, 2.4, 46.77], [-3.07, 5.36, 46.85], [-7.54, 3.92, 45.95], [-2.79, 3.92, 45.64], [-4.54, 3.93, 44.79], [-0.76, 3.93, 45.99], [-7.69, 5.65, 44.88], [-7.72, 2.85, 44.21], [-2.12, 5.38, 44.24], [-2.11, 2.53, 44.19], [-2.42, 0.96, 42.95], [-7.07, 1.02, 43.04], [-0.45, 0.97, 42.68], [-4.3, 0.96, 43.38], [-2.7, 2.33, 41.54], [-2.62, 5.54, 41.53], [-7.09, 2.56, 41.28], [-7.17, 5.31, 41.28], [-7.13, 3.93, 39.87], [-2.66, 3.94, 39.87], [-5.14, 3.91, 39.87], [-0.18, 3.97, 39.87], [-7.17, 5.31, 38.45], [-7.09, 2.57, 38.44], [-2.62, 5.54, 38.19], [-2.71, 2.34, 38.19], [-2.66, 0.96, 36.78], [-7.13, 0.96, 36.78], [-0.68, 0.94, 36.78], [-4.65, 0.99, 36.78], [-2.7, 2.33, 35.36], [-2.62, 5.54, 35.35], [-7.09, 2.56, 35.1], [-7.17, 5.31, 35.1], [-7.51, 3.92, 33.74], [-2.74, 3.99, 33.62], [-5.73, 3.89, 33.05], [-0.52, 3.94, 34.15], [-7.97, 5.38, 32.41], [-8.04, 2.29, 32.64], [-1.95, 5.66, 32.34], [-1.98, 2.57, 31.97], [-2.22, 0.97, 30.7], [-7.1, 0.99, 31.31], [-0.07, 1.0, 30.57], [-5.59, 0.87, 32.48], [-6.64, 2.61, 30.39], [-6.57, 5.68, 29.97]], "largest_force_eV_per_A": 0.067}, "notes_on_the_results": {"warnings": ["SnF₃'s bare levels, and so the dipole, are those of its partly filled plane, and may be far from a real surface's. So may the line-up, where the crystals hardly bond.", "The joined cell has rearranged, moving an atom of F in SnF₃ by 2.1 Å, and another search could end elsewhere.", "Alone, the slab of SnF₃ has rearranged, moving an atom of F by 1.8 Å, much as in the joined cell. Its bare levels are that slab's, and the work is measured against it."]}, "run_times": ["structure search with the learned potential PET-MAD and D3 (84 atoms): 366 s on 16 vCPUs (AMD EPYC).", "r²SCAN+rVV10 potentials and edges of a bulk crystal in our DFT code, 2 runs (3 to 8 atoms): 4 to 5 s each on 16 vCPUs (AMD EPYC).", "HSE06 band edges of a bulk crystal in our DFT code, 2 runs (3 to 8 atoms): 7 s each on 16 vCPUs (AMD EPYC).", "r²SCAN+rVV10 relaxation of a slab in our DFT code, 3 runs (36 to 84 atoms): 38 to 248 s each on 16 vCPUs (AMD EPYC, Intel Xeon).", "r²SCAN+rVV10 single point of a slab in our DFT code, 3 runs (36 to 84 atoms): 26 to 108 s each on 16 vCPUs (AMD EPYC, Intel Xeon)."]}